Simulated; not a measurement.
{"formula": "In2SiS3", "space_group": "P-1", "property": "Bader charges", "method": {"name": "r²SCAN+rVV10, with Bader's analysis of the density", "program": "our DFT code", "known_error": "In our tests on over 100 crystals, our DFT code's and VASP's mean charges of an element differed by 0.01 e in the median, and by about 0.3 e at most, in perchlorates, where our DFT code's match a calculation with all the electrons."}, "notes": ["Sites are numbered by element in the order of the structure's list, and are given only where an element's atoms differ by 0.05 e or more.", "A Bader charge is not an oxidation state: in a salt it's usually smaller, and in an alloy it also counts how the atoms share the space.", "Our own script averages the atoms' charges, and gives any maximum of the density on a bond between two like atoms of a non-metal or metalloid to those atoms."], "caution": "The crystal's structure or ground state is in some doubt; see the notes after the results.", "structure": {"cell": {"a": 6.379, "b": 6.73, "c": 8.462, "alpha": 107.47, "beta": 94.14, "gamma": 116.65}, "sites": [["In", "2i", 0.0952, 0.361, 0.1767], ["In", "2i", 0.3612, 0.2504, 0.5639], ["Si", "2i", 0.4534, 0.0316, 0.1673], ["S", "2i", 0.1092, 0.9488, 0.2095], ["S", "2i", 0.279, 0.8249, 0.6094], ["S", "2i", 0.4385, 0.728, 0.9718]], "relaxed_in": "r²SCAN+rVV10", "starting_structure": "a guess, made by putting other elements into another crystal's structure, and relaxing or resizing it with learned potentials"}, "values": {"mean_charges_e": {"In": 0.65, "Si": 2.68, "S": -1.33}, "charges_of_unlike_sites_e": {"In1": 0.69, "In2": 0.62, "S1": -1.29, "S2": -1.29, "S3": -1.41}, "mean_basin_volumes_Å3": {"In": 28.1, "Si": 5.6, "S": 29.5}}, "ground_state": {"method": "r²SCAN+rVV10", "program": "our DFT code", "energy_above_hull_meV_per_atom": 83, "magnetic_order": "none"}, "notes_on_the_results": {"notes": ["The remaining notes are on the crystal's structure and ground state.", "The crystal's strongest bonds, judged by their lengths, formed layers before its relaxation, and now form a three-dimensional network.", "At its size, the gap in r²SCAN+rVV10 is typically 20 to 40% too narrow, by our tests, and can be under half the real one."]}, "run_times": {"this_property": ["Our DFT code, r²SCAN+rVV10 single point with Bader charges (12 atoms, 144 k-points): 13 s on 16 vCPUs (AMD EPYC)."]}}